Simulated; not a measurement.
{"formula": "BaAg2S2", "space_group": "I4_1/amd", "property": "infrared spectrum", "method": {"name": "r²SCAN+rVV10, from the harmonic vibrations at Γ and the Born charges, with the response to a field in r²SCAN", "program": "dft", "known_error": "In our tests of r²SCAN on 200 measured infrared and Raman lines of 41 crystals, half of the frequencies were within 1.6% and nine in ten within 7%, soft ones worst, but no intensity was compared with a measurement."}, "notes": ["Only a few kinds of bond are examined in naming a mode's motion, so it may also stretch others.", "The lines are at their harmonic, transverse frequencies. Stability away from Γ wasn't calculated. Intensities are areas, averaged over directions and for a mole of the formula as it's written. A relative one has the largest as 100, and is null where symmetry forbids the line. Brackets give the direction of the field that is absorbed. Only the main shares of the kinetic energy are given.", "The remaining notes are on the crystal's structure and ground state.", "r²SCAN+rVV10 puts Cu's and Ag's filled d levels too high, so such a compound's gap is typically 0.6 to 1.1 eV too narrow, and can close."], "caution": "Some of these results are doubtful; see the notes after them.", "values": {"infrared_active_lines": 8, "strongest_line_cm-1": 198, "its_intensity_km_per_mol": 389, "total_intensity_km_per_mol": 938, "highest_polar_longitudinal_frequency_cm-1": 357, "lines": [{"frequency_cm-1": 17, "symmetry": "Eu (⊥ c)", "relative_intensity": 0, "raman_active": false, "kinetic_energy": "Ag 87%"}, {"frequency_cm-1": 37, "symmetry": "B2u", "relative_intensity": null, "raman_active": false, "kinetic_energy": "Ag 99%"}, {"frequency_cm-1": 49, "symmetry": "Eu (⊥ c)", "relative_intensity": 10, "raman_active": false, "kinetic_energy": "Ag 72%, S 27%"}, {"frequency_cm-1": 52, "symmetry": "A2u (∥ c)", "relative_intensity": 0, "raman_active": false, "kinetic_energy": "Ag 81%, Ba 16%"}, {"frequency_cm-1": 55, "symmetry": "B1u", "relative_intensity": null, "raman_active": false, "kinetic_energy": "Ag 100%"}, {"frequency_cm-1": 59, "symmetry": "A1u", "relative_intensity": null, "raman_active": false, "kinetic_energy": "Ag 100%"}, {"frequency_cm-1": 59, "symmetry": "Eg", "relative_intensity": null, "raman_active": true, "kinetic_energy": "Ba 84%, S 16%"}, {"frequency_cm-1": 74, "symmetry": "Eu (⊥ c)", "relative_intensity": 6, "raman_active": false, "kinetic_energy": "Ag 51%, Ba 46%"}, {"frequency_cm-1": 95, "symmetry": "B2u", "relative_intensity": null, "raman_active": false, "kinetic_energy": "Ag 75%, S 25%"}, {"frequency_cm-1": 101, "symmetry": "B1g", "relative_intensity": null, "raman_active": true, "kinetic_energy": "Ba 99%"}, {"frequency_cm-1": 114, "symmetry": "A2u (∥ c)", "relative_intensity": 25, "raman_active": false, "kinetic_energy": "Ba 50%, Ag 38%"}, {"frequency_cm-1": 183, "symmetry": "Eg", "relative_intensity": null, "raman_active": true, "kinetic_energy": "S 84%, Ba 16%"}, {"frequency_cm-1": 198, "symmetry": "Eu (⊥ c)", "relative_intensity": 100, "raman_active": false, "kinetic_energy": "S 88%"}, {"frequency_cm-1": 236, "symmetry": "Eg", "relative_intensity": null, "raman_active": true, "kinetic_energy": "S 100%", "motion": "stretches Ag–S"}, {"frequency_cm-1": 293, "symmetry": "Eu (⊥ c)", "relative_intensity": 31, "raman_active": false, "kinetic_energy": "S 63%, Ag 37%", "motion": "stretches Ag–S"}, {"frequency_cm-1": 293, "symmetry": "A1g", "relative_intensity": null, "raman_active": true, "kinetic_energy": "S 100%", "motion": "stretches Ag–S"}, {"frequency_cm-1": 311, "symmetry": "B1g", "relative_intensity": null, "raman_active": true, "kinetic_energy": "S 99%", "motion": "stretches Ag–S"}, {"frequency_cm-1": 329, "symmetry": "A2u (∥ c)", "relative_intensity": 68, "raman_active": false, "kinetic_energy": "S 70%, Ag 29%", "motion": "stretches Ag–S"}, {"frequency_cm-1": 337, "symmetry": "B2u", "relative_intensity": null, "raman_active": false, "kinetic_energy": "S 73%, Ag 27%", "motion": "stretches Ag–S"}]}, "structure": {"origin_choice": 2, "cell": {"a": 6.336, "c": 13.011}, "sites": [["Ag", "8c", 0, 0, 0], ["Ba", "4b", 0, 0.25, 0.375], ["S", "8e", 0, 0.25, 0.1359]], "relaxed_in": "r²SCAN+rVV10", "starting_structure": "a guess, made by putting other elements into another crystal's structure, and relaxing or resizing it with learned potentials"}, "ground_state": {"method": "r²SCAN+rVV10", "program": "dft", "energy_above_hull_meV_per_atom": 15, "magnetic_order": "none"}, "notes_on_the_results": {"notes": ["By symmetry, the optical modes are A1g + 2B1g + 3Eg, seen in Raman spectra alone; 3A2u + 5Eu, seen in infrared spectra alone; and A1u + B1u + 3B2u, seen in neither.", "The Born charges, as means over directions and each element's atoms, are 0.57 for Ag, 2.86 for Ba and −2.00 for S. A line's dipole needn't follow from the mean Born charges, since their principal values run from 0.29 to 0.98 for Ag.", "The lowest vibration at Γ, at 17 cm⁻¹, is too near zero to tell whether the crystal would distort.", "The remaining notes are on the crystal's structure and ground state.", "The crystal lies 15 meV per atom above another structure of this formula, one from our own calculations in space group R-3."]}, "run_times": {"this_property": ["r²SCAN+rVV10 finite-difference Γ-point phonons with their ground state (10 atoms, 75 k-points): 29 s on 16 vCPUs (Intel Xeon).", "r²SCAN DFPT permittivity and Born charges with their ground state (10 atoms, 75 k-points, further k-points of its own for the field's response): 12 s on 16 vCPUs (AMD EPYC).", "Together these used 11 vCPU-minutes."]}}